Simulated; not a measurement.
{"material": "Pm-3m TlBr(110) on F-43m AlSb(110)", "family": "junctions of semiconductors and insulators", "design": {"substrate": "AlSb", "film": "TlBr", "fit": 1}, "method": "One abrupt interface between two stoichiometric slabs in vacuum, at 0 K, with the film strained to the substrate. Indices are on the axes of each space group's standard setting. Each crystal was relaxed beforehand in r²SCAN+rVV10 in VASP. The learned potential PET-MAD ranked its faces and endings, and with D3 chose the arrangement, and but for magnetic metals and some other magnets set the film's thinning and inner displacements and each slab's far face, which DFT holds as they are. r²SCAN+rVV10 in our DFT code (PAW, 480 eV, dipole correction) relaxed up to 6 Å on each side of the interface, and the same atoms of each slab alone, for up to three pairs of endings. The values are those of the pair with the highest work of separation less the cost of its two cuts, which is the potential's less what the bare slabs gain in DFT. Band edges are those of the unstrained bulk crystals in HSE06, plus any spin–orbit shift, lined up by the atoms' potentials in each slab's middle, and followed to the interface along any field there. The spin–orbit shifts of TlBr are HSE06's own, on that build. They're how far the whole zone's edges move, against the mean potential, when the coupling is turned on. The spin–orbit shifts of AlSb are from r²SCAN in VASP.", "check_against_measurements": {"summary": "The valence offsets were compared with published measurements on 103 pairs, whatever face was measured, and the conduction offsets on 40, many of them derived from measured gaps. They were 0.91 and 0.93 eV off (root mean square). Half of the valence offsets were within 0.38 eV, but 19 missed by over 1 eV, and the worst by 3.9 eV. Sorted afterwards, those with a face that is said to be made neutral by a partly filled plane, or with a warning of a field, did no better than predicting no change, and those with a gap of over 6 eV were about 1.2 eV off. The work and the dipole are unchecked. About a fifth of the library was added after this comparison: most of its magnets, ordered alloys and semimetals, every crystal of over 24 atoms, and those with Pr, Nd or a noble gas.", "properties": {"valence offset": {"bar": "missed, with a mean error in a change of 0.92 eV, against a bar of 0.35 and 1.76 for predicting no change", "least_change_taken_as_resolved": "0.95 eV"}, "conduction offset": {"bar": "missed, with a mean error in a change of 0.70 eV, against a bar of 0.35 and 1.42 for predicting no change", "least_change_taken_as_resolved": "0.95 eV"}}}, "known_limit": "Our DFT code often warns that a k-mesh, which is shifted off Γ, lacks the crystal's symmetry. For 107 bulk crystals with that warning, the HSE06 gaps were within 0.1 eV of VASP's. Its effect on the slabs is untested.", "warnings": ["Nothing tests how far the two crystals would react in time, or whether this interface could be grown. Other faces, endings or oxygen contents can give very different values."], "caution": "Some of these results are doubtful; see the notes after them.", "substrate": {"formula": "AlSb", "space_group": "F-43m", "lattice_lengths_A": [6.165, 6.165, 6.165], "face": "(110)", "cells_in_the_ending": 1, "outer_planes_before_relaxing": "AlSb, AlSb at 2.2 Å", "on_the_relaxed_bare_face": "each element's outermost atom lies at a depth of 0.0 Å for Sb and 0.8 Å for Al", "hse06_gap_eV": 1.55, "r2scan_rvv10_gap_without_spin_orbit_coupling_eV": 1.45, "spin_orbit_coupling_included": true, "bare_ionisation_energy_eV": 5.07, "bare_electron_affinity_eV": 3.52}, "film": {"formula": "TlBr", "space_group": "Pm-3m", "lattice_lengths_A": [3.952, 3.952, 3.952], "face": "(110)", "cells_in_the_ending": 1, "outer_planes_before_relaxing": "TlBr, TlBr at 2.8 Å", "on_the_relaxed_bare_face": "each element's outermost atom lies at a depth of 0.0 Å for Tl and 0.4 Å for Br", "note": "The lattice lengths are the unstrained crystal's, and the bare levels the strained film's.", "hse06_gap_eV": 1.81, "r2scan_rvv10_gap_without_spin_orbit_coupling_eV": 2.19, "spin_orbit_coupling_included": true, "bare_ionisation_energy_eV": 5.71, "bare_electron_affinity_eV": 3.9}, "fit": "4 cells of TlBr(110) on 3 of AlSb(110), with [001] along [1-1-2], in 80.6 Å² and 122 atoms; the film is strained by −4.5% and −4.5% in the plane and +3.6% along its normal", "values": {"valence_offset_eV": -1.8, "conduction_offset_eV": -1.55, "work_of_separation_J_per_m2": 0.46, "shortest_distance_across_A": 2.44, "interface_dipole_eV": -1.16, "alignment": "staggered (type II), with the lower conduction edge in TlBr and the higher valence edge in AlSb"}, "standard_errors": {}, "definitions": {"valence_offset_eV": "The film's valence edge less the substrate's.", "conduction_offset_eV": "The film's conduction edge less the substrate's.", "work_of_separation_J_per_m2": "The energy to part the interface into two relaxed slabs, with the film still strained.", "shortest_distance_across_A": "The shortest distance between an atom of the substrate and one of the film.", "interface_dipole_eV": "How far joining raises the film's levels against the substrate's, from where a common vacuum level puts them."}, "search": ["the learned potential PET-MAD, with D3's dispersion, relaxed 32 placings, and has a work of separation of 0.45 J/m² for this one", "AlSb ends, before relaxing and in one cell of its face, in AlSb, AlSb at 2.2 Å", "TlBr ends, before relaxing and in one cell of its face, in TlBr, TlBr at 2.8 Å"], "other_endings": [], "bonding": "shortest distance across 2.44 Å (Br–Al, the film's atom first); contacts within 1.17 times their covalent radii and 0.7 Å of both atoms' shortest: Br–Al 2.5 per nm² at 2.44–2.45 Å, Tl–Sb 2.5 per nm² at 3.31–3.32 Å", "structure": {"cell_A": [[4.359, 6.165, 0.0], [-8.719, 6.165, 0.0], [0.0, 0.0, 57.6]], "symbols": "Al Sb Al Sb Al Sb Al Sb Al Sb Al Sb Al Sb Al Sb Al Sb Al Sb Al Sb Al Sb Al Sb Al Sb Al Sb Al Sb Al Sb Al Sb Al Sb Al Sb Al Sb Al Sb Al Sb Al Sb Al Sb Al Sb Al Sb Al Sb Al Sb Al Sb Al Sb Al Sb Al Sb Tl Br Tl Br Tl Br Tl Br Tl Br Tl Br Tl Br Tl Br Tl Br Tl Br Tl Br Tl Br Tl Br Tl Br Tl Br Tl Br Tl Br Tl Br Tl Br Tl Br Tl Br Tl Br Tl Br Tl Br Tl Br Tl Br Tl Br Tl Br", "substrate_atoms": 66, "positions_from_the_learned_potential_A": [[-4.37, 6.65, 7.99], [-2.18, 7.9, 7.18], [-2.18, 9.22, 9.51], [-4.36, 10.77, 9.65], [-4.36, 6.19, 11.81], [-2.18, 7.74, 11.76], [-2.18, 9.25, 13.97], [-4.36, 10.79, 13.97], [-4.36, 6.17, 16.15], [-2.18, 7.71, 16.15], [-2.18, 9.25, 18.32], [-4.36, 10.79, 18.32], [-4.36, 6.17, 20.5], [-2.18, 7.71, 20.5], [-2.18, 9.25, 22.68], [-4.36, 10.79, 22.68], [-4.37, 6.2, 24.83], [-2.17, 7.71, 24.86], [-2.19, 9.21, 27.08], [-4.37, 10.75, 27.02], [-4.33, 6.27, 28.97], [-2.26, 7.93, 29.39], [-0.01, 0.49, 7.99], [-6.54, 7.9, 7.18], [-6.54, 9.22, 9.51], [0.0, 4.61, 9.65], [-0.0, 0.02, 11.81], [-6.54, 7.74, 11.76], [-6.54, 9.25, 13.97], [0.0, 4.62, 13.97], [0.0, 0.0, 16.15], [-6.54, 7.71, 16.15], [-6.54, 9.25, 18.32], [0.0, 4.62, 18.32], [-8.72, 6.17, 20.5], [-6.54, 7.71, 20.5], [2.18, 3.08, 22.68], [0.0, 4.62, 22.68], [-4.36, 12.32, 24.87], [-6.56, 7.73, 24.88], [-6.52, 9.17, 27.16], [0.04, 4.62, 27.07], [0.0, 0.09, 29.08], [-6.53, 7.74, 29.38], [-0.01, 6.65, 7.99], [-2.18, 1.73, 7.18], [-2.18, 3.06, 9.51], [-4.36, 4.61, 9.65], [-0.0, 6.19, 11.81], [-2.18, 1.57, 11.76], [-2.18, 3.08, 13.97], [-4.36, 4.62, 13.97], [0.0, 6.17, 16.15], [-2.18, 1.54, 16.15], [-2.18, 3.08, 18.32], [-4.36, 4.62, 18.32], [0.0, 6.17, 20.5], [-2.18, 1.54, 20.5], [-2.18, 3.08, 22.68], [-4.36, 4.62, 22.68], [0.01, 6.17, 24.86], [-2.17, 1.55, 24.87], [-2.18, 3.12, 27.06], [-4.37, 4.6, 26.93], [-0.07, 6.72, 28.69], [-2.13, 1.69, 29.32], [-0.36, 5.04, 50.39], [-1.45, 8.13, 50.42], [-2.54, 6.59, 47.57], [0.73, 6.59, 47.58], [-4.72, 8.12, 44.64], [-1.45, 8.12, 44.64], [-2.54, 6.58, 41.74], [-3.63, 9.67, 41.74], [-4.72, 8.12, 38.85], [-1.45, 8.12, 38.85], [-2.54, 6.7, 35.75], [-4.09, 9.98, 35.35], [-4.71, 8.1, 32.15], [-1.44, 8.13, 33.16], [-4.72, 8.12, 50.39], [2.91, 5.04, 50.42], [1.82, 3.5, 47.57], [-3.63, 9.67, 47.58], [-0.36, 5.04, 44.64], [2.91, 5.04, 44.64], [1.82, 3.5, 41.74], [0.73, 6.58, 41.74], [-0.36, 5.04, 38.85], [2.91, 5.04, 38.85], [1.57, 3.43, 35.81], [0.75, 6.55, 36.0], [-0.81, 4.18, 31.1], [-4.76, 11.11, 31.1], [-2.54, 1.96, 50.39], [-3.63, 5.04, 50.42], [-4.72, 3.5, 47.57], [-1.45, 3.5, 47.58], [-6.9, 5.04, 44.64], [-3.63, 5.04, 44.64], [-4.72, 3.5, 41.74], [-5.81, 6.58, 41.74], [-6.9, 5.04, 38.85], [-3.63, 5.04, 38.85], [-0.48, 9.59, 35.91], [-5.8, 6.59, 35.97], [-6.59, 5.17, 33.02], [-4.1, 4.84, 30.92], [-6.9, 5.04, 50.39], [0.73, 1.96, 50.42], [-0.36, 0.42, 47.57], [-5.81, 6.59, 47.58], [-2.54, 1.96, 44.64], [0.73, 1.96, 44.64], [-0.36, 0.42, 41.74], [-1.45, 3.5, 41.74], [-2.54, 1.96, 38.85], [0.73, 1.96, 38.85], [-0.37, 0.63, 35.95], [-2.2, 3.95, 34.33], [1.57, 7.33, 32.74], [0.74, 2.05, 33.05]], "relaxed_positions_A": [[-4.37, 6.65, 7.99], [-2.18, 7.9, 7.18], [-2.18, 9.22, 9.51], [-4.36, 10.77, 9.65], [-4.36, 6.19, 11.81], [-2.18, 7.74, 11.76], [-2.18, 9.25, 13.97], [-4.36, 10.79, 13.97], [-4.36, 6.17, 16.15], [-2.18, 7.71, 16.15], [-2.18, 9.25, 18.32], [-4.36, 10.79, 18.32], [-4.36, 6.17, 20.5], [-2.18, 7.71, 20.5], [-2.18, 9.25, 22.68], [-4.36, 10.79, 22.68], [-4.37, 6.19, 24.83], [-2.18, 7.71, 24.86], [-2.19, 9.22, 27.07], [-4.38, 10.76, 27.04], [-4.32, 6.29, 28.99], [-2.27, 7.96, 29.41], [-0.01, 0.49, 7.99], [-6.54, 7.9, 7.18], [-6.54, 9.22, 9.51], [0.0, 4.61, 9.65], [-0.0, 0.02, 11.81], [-6.54, 7.74, 11.76], [-6.54, 9.25, 13.97], [0.0, 4.62, 13.97], [0.0, 0.0, 16.15], [-6.54, 7.71, 16.15], [-6.54, 9.25, 18.32], [0.0, 4.62, 18.32], [-8.72, 6.17, 20.5], [-6.54, 7.71, 20.5], [2.18, 3.08, 22.68], [0.0, 4.62, 22.68], [-4.36, 12.32, 24.87], [-6.56, 7.73, 24.89], [-6.52, 9.17, 27.15], [0.03, 4.63, 27.07], [-0.02, 0.1, 29.11], [-6.54, 7.74, 29.4], [-0.01, 6.65, 7.99], [-2.18, 1.73, 7.18], [-2.18, 3.06, 9.51], [-4.36, 4.61, 9.65], [-0.0, 6.19, 11.81], [-2.18, 1.57, 11.76], [-2.18, 3.08, 13.97], [-4.36, 4.62, 13.97], [0.0, 6.17, 16.15], [-2.18, 1.54, 16.15], [-2.18, 3.08, 18.32], [-4.36, 4.62, 18.32], [0.0, 6.17, 20.5], [-2.18, 1.54, 20.5], [-2.18, 3.08, 22.68], [-4.36, 4.62, 22.68], [0.0, 6.18, 24.86], [-2.16, 1.55, 24.88], [-2.19, 3.12, 27.06], [-4.38, 4.61, 26.96], [-0.09, 6.68, 28.77], [-2.15, 1.7, 29.35], [-0.41, 5.06, 50.25], [-1.5, 8.14, 50.27], [-2.59, 6.6, 47.43], [0.68, 6.6, 47.44], [-4.77, 8.14, 44.49], [-1.5, 8.14, 44.49], [-2.59, 6.6, 41.6], [-3.68, 9.68, 41.6], [-4.77, 8.14, 38.7], [-1.5, 8.14, 38.7], [-2.58, 6.72, 35.64], [-4.07, 9.96, 35.35], [-4.69, 8.08, 32.13], [-1.36, 8.14, 33.11], [-4.77, 8.14, 50.25], [2.86, 5.06, 50.27], [1.77, 3.52, 47.43], [-3.68, 9.68, 47.44], [-0.41, 5.06, 44.49], [2.86, 5.06, 44.49], [1.77, 3.51, 41.6], [0.68, 6.6, 41.6], [-0.41, 5.06, 38.7], [2.86, 5.06, 38.7], [1.55, 3.46, 35.71], [0.71, 6.58, 35.94], [-0.71, 4.14, 31.07], [-4.86, 11.11, 31.12], [-2.59, 1.97, 50.25], [-3.68, 5.06, 50.27], [-4.77, 3.52, 47.43], [-1.5, 3.52, 47.44], [-6.95, 5.06, 44.49], [-3.68, 5.06, 44.49], [-4.77, 3.51, 41.6], [-5.86, 6.6, 41.6], [-6.95, 5.06, 38.7], [-3.68, 5.06, 38.7], [-0.48, 9.62, 35.8], [-5.86, 6.62, 35.88], [-6.62, 5.12, 32.91], [-4.03, 4.88, 30.96], [-6.95, 5.06, 50.25], [0.68, 1.98, 50.27], [-0.41, 0.43, 47.43], [-5.86, 6.6, 47.44], [-2.59, 1.97, 44.49], [0.68, 1.97, 44.49], [-0.41, 0.43, 41.6], [-1.5, 3.51, 41.6], [-2.59, 1.97, 38.7], [0.68, 1.97, 38.7], [-0.4, 0.61, 35.81], [-2.11, 3.91, 34.36], [1.65, 7.36, 32.74], [0.72, 2.03, 32.99]], "largest_force_eV_per_A": 0.022}, "notes_on_the_results": {"warnings": ["The joined cell has rearranged, moving an atom of Tl in TlBr by 2.1 Å, and another search could end elsewhere.", "The crystals have begun to react or mix, and the values include that. These atoms have lost at least half of their shortest bonds to their own crystal, and are bonded to the other: 1 Tl of TlBr (from Br to Sb) and 2 Br of TlBr (from Tl to Al).", "Alone, the slab of TlBr has rearranged, moving an atom of Tl by 1.4 Å. Its bare levels are that slab's, and the work is measured against it.", "The comparison with measurements had no search of the whole zone, and took every spin–orbit shift from r²SCAN, so it doesn't test how the edges of TlBr are found here."]}, "run_times": ["structure search with the learned potential PET-MAD and D3 (122 atoms): 176 s on 16 vCPUs (AMD EPYC).", "r²SCAN+rVV10 potentials and edges of a bulk crystal in our DFT code, 2 runs (2 atoms): 5 to 8 s each on 16 vCPUs (AMD EPYC, Intel Xeon).", "HSE06 band edges of a bulk crystal in our DFT code, 2 runs (2 atoms): 5 to 15 s each on 16 vCPUs (AMD EPYC).", "r²SCAN+rVV10 relaxation of a slab in our DFT code, 3 runs (56 to 122 atoms): 26 to 655 s each on 16 vCPUs (Intel Xeon).", "r²SCAN+rVV10 single point of a slab in our DFT code, 3 runs (56 to 122 atoms): 58 to 287 s each on 16 vCPUs (Intel Xeon).", "HSE06 band edges of AlSb, at listed points and over the zone, in our DFT code (2 atoms): 10 s on 16 vCPUs (AMD EPYC).", "HSE06 band edges of TlBr, at listed points and over the zone, in our DFT code (2 atoms): 7 s on 16 vCPUs (AMD EPYC).", "HSE06 band edges of TlBr over the zone, without and with spin–orbit coupling, each started from r²SCAN, in our DFT code (2 atoms): 58 s on 16 vCPUs (Intel Xeon)."]}